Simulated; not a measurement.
{"material": "P4₂/mnm FeGa₃(001) on I4/mmm Ba₃In₂O₆(001)", "family": "junctions of semiconductors and insulators", "design": {"substrate": "Ba3In2O6", "film": "FeGa3", "fit": 1}, "method": "One abrupt interface between two stoichiometric slabs in vacuum, at 0 K, with the film strained to the substrate. Indices are on the axes of each space group's standard setting. Each crystal was relaxed beforehand in r²SCAN+rVV10 in VASP. The learned potential PET-MAD ranked its faces and endings, and with D3 chose the arrangement, and but for magnetic metals and some other magnets set the film's thinning and inner displacements and each slab's far face, which DFT holds as they are. r²SCAN+rVV10 in our DFT code (PAW, 480 eV, dipole correction) relaxed up to 6 Å on each side of the interface, and the same atoms of each slab alone, for up to three pairs of endings. The values are those of the pair with the highest work of separation less the cost of its two cuts, which is the potential's less what the bare slabs gain in DFT. Band edges are those of the unstrained bulk crystals in HSE06, plus any spin–orbit shift from r²SCAN in VASP, lined up by the atoms' potentials in each slab's middle, and followed to the interface along any field there.", "check_against_measurements": {"summary": "The valence offsets were compared with published measurements on 103 pairs, whatever face was measured, and the conduction offsets on 40, many of them derived from measured gaps. They were 0.91 and 0.93 eV off (root mean square). Half of the valence offsets were within 0.38 eV, but 19 missed by over 1 eV, and the worst by 3.9 eV. Sorted afterwards, those with a face that is said to be made neutral by a partly filled plane, or with a warning of a field, did no better than predicting no change, and those with a gap of over 6 eV were about 1.2 eV off. The work and the dipole are unchecked. About a fifth of the library was added after this comparison: most of its magnets, ordered alloys and semimetals, every crystal of over 24 atoms, and those with Pr, Nd or a noble gas.", "properties": {"valence offset": {"bar": "missed, with a mean error in a change of 0.92 eV, against a bar of 0.35 and 1.76 for predicting no change", "least_change_taken_as_resolved": "0.95 eV"}, "conduction offset": {"bar": "missed, with a mean error in a change of 0.70 eV, against a bar of 0.35 and 1.42 for predicting no change", "least_change_taken_as_resolved": "0.95 eV"}}}, "known_limit": "Our DFT code often warns that a k-mesh, which is shifted off Γ, lacks the crystal's symmetry. For 107 bulk crystals with that warning, the HSE06 gaps were within 0.1 eV of VASP's. Its effect on the slabs is untested.", "warnings": ["Nothing tests how far the two crystals would react in time, or whether this interface could be grown. Other faces, endings or oxygen contents can give very different values."], "caution": "Some of these results are doubtful; see the notes after them.", "substrate": {"formula": "Ba3In2O6", "space_group": "I4/mmm", "lattice_lengths_A": [4.193, 4.193, 21.545], "face": "(001)", "cells_in_the_ending": 1, "outer_planes_before_relaxing": "O, Ba at 0.3 Å, In at 2.1 Å, O₂ at 2.5 Å", "on_the_relaxed_bare_face": "each element's outermost atom lies at a depth of 0.0 Å for O, 0.3 Å for Ba and 2.0 Å for In", "hse06_gap_eV": 2.12, "r2scan_rvv10_gap_without_spin_orbit_coupling_eV": 1.33, "spin_orbit_coupling_included": true, "bare_ionisation_energy_eV": 4.99, "bare_electron_affinity_eV": 2.88}, "film": {"formula": "FeGa3", "space_group": "P4_2/mnm", "lattice_lengths_A": [6.168, 6.168, 6.461], "face": "(001)", "cells_in_the_ending": 1, "outer_planes_before_relaxing": "Ga₂, Fe₂Ga₂ at 1.7 Å (the cut goes through a plane of Ga₄, and leaves it partly filled, with Ga₂)", "on_the_relaxed_bare_face": "each element's outermost atom lies at a depth of 0.0 Å for Ga and 1.5 Å for Fe", "note": "The lattice lengths are the unstrained crystal's, and the bare levels the strained film's.", "hse06_gap_eV": 0.92, "r2scan_rvv10_gap_without_spin_orbit_coupling_eV": 0.58, "spin_orbit_coupling_included": true, "bare_ionisation_energy_eV": 4.82, "bare_electron_affinity_eV": 3.9}, "fit": "1 cell of FeGa₃(001) on 2 of Ba₃In₂O₆(001), with [010] along [1-10], in 35.2 Å² and 122 atoms; the film is strained by −3.9% and −3.9% in the plane and +4.4% along its normal", "values": {"valence_offset_eV": 1.5, "conduction_offset_eV": 0.3, "work_of_separation_J_per_m2": 1.5, "shortest_distance_across_A": 1.93, "interface_dipole_eV": 1.32, "alignment": "staggered (type II), with the lower conduction edge in Ba₃In₂O₆ and the higher valence edge in FeGa₃"}, "standard_errors": {"work_of_separation_J_per_m2": 0.08, "valence_offset_eV": 0.25, "conduction_offset_eV": 0.25, "interface_dipole_eV": 0.21, "shortest_distance_across_A": 0.05}, "definitions": {"valence_offset_eV": "The film's valence edge less the substrate's.", "conduction_offset_eV": "The film's conduction edge less the substrate's.", "work_of_separation_J_per_m2": "The energy to part the interface into two relaxed slabs, with the film still strained.", "shortest_distance_across_A": "The shortest distance between an atom of the substrate and one of the film.", "interface_dipole_eV": "How far joining raises the film's levels against the substrate's, from where a common vacuum level puts them.", "standard_errors": "Rough allowances for tied endings, a field in a slab, charge in r²SCAN's bands or a semimetal's gap on the k-mesh. They aren't statistical, and leave out the method's own error."}, "search": ["the learned potential PET-MAD, with D3's dispersion, relaxed 32 placings of 2 pairs of endings, and has a work of separation of 1.48 J/m² for this one", "Ba₃In₂O₆ ends, before relaxing and in one cell of its face, in O, Ba at 0.3 Å, In at 2.1 Å, O₂ at 2.5 Å", "FeGa₃ ends, before relaxing and in one cell of its face, in Ga₂, Fe₂Ga₂ at 1.7 Å (the cut goes through a plane of Ga₄, and leaves it partly filled, with Ga₂)"], "other_endings": ["in the same DFT with FeGa₃ ending in another arrangement of the same planes, which ranks 0.11 J/m² behind: valence offset +1.81 eV, conduction offset +0.61 eV, dipole +1.41 eV and work of separation 1.34 J/m², with a bare ionisation energy of 4.60 eV for FeGa₃ and Ga–O nearest across (its joined cell's furthest atom, of Ga, moved 1.08 Å; less sure, for charge in r²SCAN's own bands and states deep in a bare slab's gap)", "another pair of endings ties with the first, in this ranking or in the potential's alone, so its values could have come first"], "bonding": "shortest distance across 1.93 Å (Ga–O, the film's atom first); contacts within 1.17 times their covalent radii and 0.7 Å of both atoms' shortest: Ga–O 5.7 per nm² at 1.93 Å", "structure": {"cell_A": [[4.193, 4.193, 0.0], [-4.193, 4.193, 0.0], [0.0, 0.0, 69.12]], "symbols": "O Ba In O O Ba O O In Ba O O Ba In O O Ba O O In Ba O O Ba In O O Ba O O In Ba O O Ba In O O Ba O O In Ba O O Ba In O O Ba O O In Ba O O Ba In O O Ba O O In Ba O Ga Ga Fe Fe Ga Ga Ga Ga Ga Ga Fe Fe Ga Ga Ga Ga Ga Ga Fe Fe Ga Ga Ga Ga Ga Ga Fe Fe Ga Ga Ga Ga Ga Ga Fe Fe Ga Ga Ga Ga Ga Ga Fe Fe Ga Ga Ga Ga Ga Ga Fe Fe Ga Ga Ga Ga", "substrate_atoms": 66, "positions_from_the_learned_potential_A": [[2.09, 2.1, 6.98], [0.0, 8.38, 7.3], [2.1, 2.1, 9.04], [-2.1, 4.19, 9.44], [-0.0, 2.1, 9.44], [-0.0, 8.38, 11.25], [-2.1, 4.19, 13.06], [0.0, 2.1, 13.06], [2.1, 2.1, 13.46], [0.0, 0.0, 15.2], [2.1, 2.1, 15.54], [0.0, 0.0, 17.75], [2.1, 2.1, 18.08], [4.19, 4.19, 19.83], [0.0, 2.1, 20.22], [-2.1, 4.19, 20.22], [2.1, 2.1, 22.03], [0.0, 2.1, 23.83], [-2.1, 4.19, 23.83], [0.0, 0.0, 24.23], [2.1, 2.1, 25.97], [4.19, 4.19, 26.31], [2.1, 2.1, 28.52], [0.0, 0.0, 28.86], [2.1, 2.1, 30.6], [-2.1, 4.19, 31.0], [0.0, 2.1, 31.0], [-0.0, 0.01, 32.73], [-2.1, 4.2, 34.69], [-0.0, 2.11, 34.74], [-2.05, 6.3, 34.91], [-0.0, 0.18, 36.73], [-2.01, 6.28, 37.02], [-2.1, 2.1, 6.98], [0.0, 4.19, 7.3], [-2.1, 2.1, 9.04], [2.1, 4.19, 9.44], [-0.0, 6.29, 9.44], [-0.0, 4.19, 11.25], [2.1, 4.19, 13.06], [0.0, 6.29, 13.06], [-2.1, 2.1, 13.46], [0.0, 4.19, 15.2], [2.1, 6.29, 15.54], [0.0, 4.19, 17.75], [2.1, 6.29, 18.08], [-0.0, 4.19, 19.83], [0.0, 6.29, 20.22], [2.1, 4.19, 20.22], [2.1, 6.29, 22.03], [0.0, 6.29, 23.83], [2.1, 4.19, 23.83], [0.0, 4.19, 24.23], [2.1, 6.29, 25.97], [-0.0, 4.19, 26.31], [-2.1, 2.1, 28.52], [0.0, 4.19, 28.86], [2.1, 6.29, 30.6], [2.1, 4.19, 31.0], [0.0, 6.29, 31.0], [-0.0, 4.19, 32.73], [2.1, 4.2, 34.71], [-0.0, 6.29, 34.51], [2.05, 6.3, 34.91], [-0.0, 4.05, 36.71], [2.01, 6.31, 37.02], [-1.24, 6.3, 62.14], [1.22, 6.3, 62.14], [-1.17, 2.12, 60.63], [1.16, 2.12, 60.63], [2.1, 4.21, 60.88], [-2.12, 4.21, 60.87], [-0.01, 0.71, 59.07], [-0.01, 3.54, 59.08], [1.35, 6.31, 58.93], [-1.36, 6.31, 58.93], [-0.01, 5.04, 57.29], [-0.01, 7.59, 57.29], [2.09, 4.22, 57.28], [-2.1, 4.22, 57.29], [-1.34, 6.31, 55.68], [1.32, 6.32, 55.68], [-0.01, 3.45, 55.52], [-0.01, 0.79, 55.52], [-1.3, 2.12, 53.91], [1.28, 2.12, 53.92], [2.09, 4.22, 53.91], [-2.1, 4.22, 53.91], [-0.0, 0.79, 52.31], [-0.01, 3.44, 52.3], [1.32, 6.32, 52.16], [-1.34, 6.31, 52.15], [-0.01, 5.02, 50.54], [-0.01, 7.6, 50.54], [2.09, 4.22, 50.54], [-2.11, 4.22, 50.54], [-1.34, 6.31, 48.94], [1.32, 6.32, 48.93], [-0.01, 3.45, 48.78], [-0.01, 0.79, 48.78], [-1.3, 2.12, 47.17], [1.28, 2.12, 47.18], [2.09, 4.22, 47.17], [-2.1, 4.22, 47.17], [-0.0, 0.79, 45.57], [-0.01, 3.44, 45.56], [1.32, 6.32, 45.41], [-1.34, 6.31, 45.4], [-0.01, 5.04, 43.79], [-0.01, 7.58, 43.8], [2.09, 4.22, 43.81], [-2.11, 4.21, 43.8], [-1.4, 6.31, 42.16], [1.38, 6.31, 42.17], [-0.01, 3.56, 41.99], [-0.01, 0.68, 42.0], [-1.15, 2.12, 40.46], [1.13, 2.11, 40.46], [2.09, 4.21, 40.13], [-2.11, 4.21, 40.13], [1.3, 6.3, 38.81], [-1.31, 6.3, 38.82]], "relaxed_positions_A": [[2.09, 2.1, 6.98], [0.0, 8.38, 7.3], [2.1, 2.1, 9.04], [-2.1, 4.19, 9.44], [-0.0, 2.1, 9.44], [-0.0, 8.38, 11.25], [-2.1, 4.19, 13.06], [0.0, 2.1, 13.06], [2.1, 2.1, 13.46], [0.0, 0.0, 15.2], [2.1, 2.1, 15.54], [0.0, 0.0, 17.75], [2.1, 2.1, 18.08], [4.19, 4.19, 19.83], [0.0, 2.1, 20.22], [-2.1, 4.19, 20.22], [2.1, 2.1, 22.03], [0.0, 2.1, 23.83], [-2.1, 4.19, 23.83], [0.0, 0.0, 24.23], [2.1, 2.1, 25.97], [4.19, 4.19, 26.31], [2.1, 2.1, 28.52], [0.0, 0.0, 28.86], [2.1, 2.1, 30.6], [-2.1, 4.19, 31.0], [0.0, 2.1, 31.0], [-0.0, 0.01, 32.73], [-2.1, 4.2, 34.67], [-0.0, 2.1, 34.71], [-2.05, 6.29, 34.89], [-0.0, 0.16, 36.67], [-2.04, 6.29, 37.01], [-2.1, 2.1, 6.98], [0.0, 4.19, 7.3], [-2.1, 2.1, 9.04], [2.1, 4.19, 9.44], [-0.0, 6.29, 9.44], [-0.0, 4.19, 11.25], [2.1, 4.19, 13.06], [0.0, 6.29, 13.06], [-2.1, 2.1, 13.46], [0.0, 4.19, 15.2], [2.1, 6.29, 15.54], [0.0, 4.19, 17.75], [2.1, 6.29, 18.08], [0.0, 4.19, 19.83], [0.0, 6.29, 20.22], [2.1, 4.19, 20.22], [2.1, 6.29, 22.03], [0.0, 6.29, 23.83], [2.1, 4.19, 23.83], [0.0, 4.19, 24.23], [2.1, 6.29, 25.97], [0.0, 4.19, 26.31], [-2.1, 2.1, 28.52], [0.0, 4.19, 28.86], [2.1, 6.29, 30.6], [2.1, 4.19, 31.0], [0.0, 6.29, 31.0], [-0.0, 4.19, 32.73], [2.1, 4.2, 34.68], [-0.0, 6.29, 34.51], [2.05, 6.29, 34.89], [-0.0, 4.05, 36.67], [2.03, 6.3, 37.01], [-1.24, 6.29, 62.14], [1.23, 6.29, 62.14], [-1.16, 2.11, 60.64], [1.16, 2.11, 60.64], [2.1, 4.2, 60.89], [-2.11, 4.2, 60.88], [-0.0, 0.7, 59.07], [-0.0, 3.53, 59.08], [1.35, 6.3, 58.94], [-1.35, 6.3, 58.94], [-0.0, 5.03, 57.3], [-0.0, 7.58, 57.29], [2.09, 4.21, 57.29], [-2.1, 4.21, 57.3], [-1.33, 6.3, 55.69], [1.32, 6.31, 55.68], [-0.0, 3.44, 55.53], [-0.0, 0.78, 55.53], [-1.29, 2.11, 53.92], [1.29, 2.11, 53.92], [2.09, 4.21, 53.91], [-2.1, 4.21, 53.92], [0.0, 0.78, 52.31], [-0.01, 3.43, 52.31], [1.32, 6.31, 52.16], [-1.34, 6.3, 52.15], [-0.0, 5.01, 50.55], [-0.0, 7.59, 50.55], [2.1, 4.21, 50.55], [-2.1, 4.21, 50.55], [-1.33, 6.3, 48.95], [1.32, 6.31, 48.94], [-0.0, 3.44, 48.78], [-0.0, 0.78, 48.78], [-1.29, 2.11, 47.18], [1.29, 2.11, 47.18], [2.09, 4.21, 47.17], [-2.1, 4.21, 47.17], [0.0, 0.78, 45.57], [-0.01, 3.43, 45.57], [1.32, 6.31, 45.42], [-1.34, 6.3, 45.41], [-0.0, 5.01, 43.81], [-0.0, 7.6, 43.81], [2.09, 4.21, 43.83], [-2.1, 4.2, 43.82], [-1.37, 6.3, 42.19], [1.36, 6.3, 42.19], [-0.0, 3.57, 42.0], [-0.01, 0.65, 42.0], [-1.13, 2.11, 40.48], [1.12, 2.11, 40.48], [2.1, 4.2, 40.17], [-2.1, 4.2, 40.17], [1.31, 6.3, 38.8], [-1.32, 6.3, 38.8]], "largest_force_eV_per_A": 0.025}, "notes_on_the_results": {"warnings": ["Alone, the slab of FeGa₃ has states deep in its gap, as a face that isn't fully reconstructed does. Its bare levels, the dipole and the work may therefore be far from a real surface's, and so may the line-up where the crystals hardly bond.", "In r²SCAN's narrower gaps the two crystals' bands overlap, so charge that passes between them may make the offsets too small."]}, "run_times": ["structure search with the learned potential PET-MAD and D3 (122 atoms): 173 s on 16 vCPUs (Intel Xeon).", "r²SCAN+rVV10 potentials and edges of a bulk crystal in our DFT code, 2 runs (11 to 16 atoms): 7 to 12 s each on 16 vCPUs (AMD EPYC).", "HSE06 band edges of a bulk crystal in our DFT code (11 atoms): 8 s on 16 vCPUs (AMD EPYC).", "HSE06 band edges of a bulk crystal in our DFT code (16 atoms): 9 s on 60 vCPUs (AMD EPYC).", "r²SCAN+rVV10 relaxation of a slab in our DFT code, 5 runs (56 to 122 atoms): 76 to 1,631 s each on 16 vCPUs (AMD EPYC, Intel Xeon).", "r²SCAN+rVV10 single point of a slab in our DFT code, 5 runs (56 to 122 atoms): 44 to 250 s each on 16 vCPUs (AMD EPYC)."]}